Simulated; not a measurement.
{"formula": "LuYO3", "space_group": "C2", "property": "Raman spectrum", "method": {"name": "harmonic modes at Γ, from force constants, Born charges and Raman tensors by perturbation theory in r²SCAN, with Placzek's formula for a powder's areas at 532 nm and 300 K, off resonance", "program": "The DFT code, with our own scripts for the modes, their symmetries and their areas", "known_error": "In our tests on 40 insulators, half of 110 measured Raman lines were met within 1.4%, and nine in ten within 7%; the line of largest area was the one that is measured strongest in 8 of 10 crystals (whose spectra we took from memory), and no efficiency was set against a measured one."}, "notes": ["Strongest means of largest area. Widths aren't calculated, and a narrow line may stand taller.", "Only a few kinds of bond are examined in naming a mode's motion, so it may also stretch others.", "Stability away from Γ wasn't calculated.", "The remaining notes are on the crystal's structure and ground state.", "The gap in r²SCAN is typically 20 to 30% too narrow, by our tests."], "caution": "Some of these results are doubtful; see the notes after them.", "structure": {"cell": {"a": 14.822, "b": 10.485, "c": 10.481, "beta": 135}, "sites": [["Lu", "2a", 0, 0, 0], ["Lu", "2a", 0, 0.4987, 0], ["Lu", "4c", 0.2181, 0.4671, 0.9683], ["Lu", "4c", 0.249, 0.2171, 0.2156], ["Lu", "4c", 0.2491, 0.717, 0.2806], ["Y", "2b", 0, 0.4357, 0.5], ["Y", "2b", 0, 0.9343, 0.5], ["Y", "4c", 0.0009, 0.217, 0.7515], ["Y", "4c", 0.0024, 0.7175, 0.7549], ["Y", "4c", 0.2187, 0.9671, 0.4684], ["O", "4c", 0.0994, 0.3477, 0.9925], ["O", "4c", 0.0989, 0.8472, 0.2039], ["O", "4c", 0.101, 0.0886, 0.4936], ["O", "4c", 0.1016, 0.5882, 0.7109], ["O", "4c", 0.1278, 0.5756, 0.2768], ["O", "4c", 0.1299, 0.3566, 0.4793], ["O", "4c", 0.1302, 0.0733, 0.9791], ["O", "4c", 0.1323, 0.8589, 0.785], ["O", "4c", 0.1407, 0.1195, 0.2578], ["O", "4c", 0.1422, 0.8123, 0.5228], ["O", "4c", 0.1442, 0.616, 0.0255], ["O", "4c", 0.1454, 0.316, 0.7663]], "relaxed_in": "r²SCAN", "starting_structure": "a guess, made by putting other elements into another crystal's structure, and relaxing or resizing it with learned potentials"}, "values": {"lines_allowed_by_symmetry": 117, "strongest_line_cm-1": 383, "strongest_line_percent_of_area": 21, "strongest_line_efficiency_1e-9_per_cm_per_sr": 37, "total_efficiency_1e-9_per_cm_per_sr": 180, "lines": [{"frequency_cm-1": 99, "symmetry": "A", "area_percent_of_strongest": "<1", "kinetic_energy_and_motion": "Lu 50%, Y 45%"}, {"frequency_cm-1": 99, "symmetry": "A", "area_percent_of_strongest": 1, "kinetic_energy_and_motion": "Lu 77%, Y 17%"}, {"frequency_cm-1": 99, "symmetry": "B", "area_percent_of_strongest": 2, "kinetic_energy_and_motion": "Lu 85%"}, {"frequency_cm-1": 101, "symmetry": "A", "area_percent_of_strongest": 3, "kinetic_energy_and_motion": "Lu 81%"}, {"frequency_cm-1": 102, "symmetry": "B", "area_percent_of_strongest": 3, "kinetic_energy_and_motion": "Lu 86%"}, {"frequency_cm-1": 103, "symmetry": "A", "area_percent_of_strongest": "<1", "kinetic_energy_and_motion": "Lu 86%"}, {"frequency_cm-1": 105, "symmetry": "B", "area_percent_of_strongest": "<1", "kinetic_energy_and_motion": "Lu 58%, Y 34%"}, {"frequency_cm-1": 107, "symmetry": "B", "area_percent_of_strongest": 3, "kinetic_energy_and_motion": "Lu 75%, Y 21%"}, {"frequency_cm-1": 108, "symmetry": "A", "area_percent_of_strongest": 1, "kinetic_energy_and_motion": "Lu 70%, Y 25%"}, {"frequency_cm-1": 111, "symmetry": "B", "area_percent_of_strongest": "<1", "kinetic_energy_and_motion": "Lu 78%, Y 17%"}, {"frequency_cm-1": 111, "symmetry": "B", "area_percent_of_strongest": 1, "kinetic_energy_and_motion": "Y 56%, Lu 36%"}, {"frequency_cm-1": 115, "symmetry": "A", "area_percent_of_strongest": 2, "kinetic_energy_and_motion": "Lu 55%, Y 40%"}, {"frequency_cm-1": 124, "symmetry": "A", "area_percent_of_strongest": 8, "kinetic_energy_and_motion": "Lu 75%, Y 20%"}, {"frequency_cm-1": 127, "symmetry": "B", "area_percent_of_strongest": "<1", "kinetic_energy_and_motion": "Lu 83%"}, {"frequency_cm-1": 133, "symmetry": "B", "area_percent_of_strongest": "<1", "kinetic_energy_and_motion": "Lu 94%"}, {"frequency_cm-1": 135, "symmetry": "B", "area_percent_of_strongest": "<1", "kinetic_energy_and_motion": "Lu 84%"}, {"frequency_cm-1": 135, "symmetry": "A", "area_percent_of_strongest": "<1", "kinetic_energy_and_motion": "Lu 86%"}, {"frequency_cm-1": 138, "symmetry": "A", "area_percent_of_strongest": "<1", "kinetic_energy_and_motion": "Lu 80%, Y 16%"}, {"frequency_cm-1": 141, "symmetry": "B", "area_percent_of_strongest": "<1", "kinetic_energy_and_motion": "Lu 62%, Y 34%"}, {"frequency_cm-1": 143, "symmetry": "A", "area_percent_of_strongest": "<1", "kinetic_energy_and_motion": "Y 52%, Lu 46%"}, {"frequency_cm-1": 144, "symmetry": "B", "area_percent_of_strongest": "<1", "kinetic_energy_and_motion": "Y 52%, Lu 45%"}, {"frequency_cm-1": 149, "symmetry": "B", "area_percent_of_strongest": "<1", "kinetic_energy_and_motion": "Lu 53%, Y 44%"}, {"frequency_cm-1": 152, "symmetry": "B", "area_percent_of_strongest": "<1", "kinetic_energy_and_motion": "Y 66%, Lu 28%"}, {"frequency_cm-1": 157, "symmetry": "A", "area_percent_of_strongest": 2, "kinetic_energy_and_motion": "Lu 57%, Y 38%"}, {"frequency_cm-1": 157, "symmetry": "B", "area_percent_of_strongest": "<1", "kinetic_energy_and_motion": "Y 53%, Lu 42%"}, {"frequency_cm-1": 164, "symmetry": "A", "area_percent_of_strongest": "<1", "kinetic_energy_and_motion": "Y 62%, Lu 30%"}, {"frequency_cm-1": 165, "symmetry": "A", "area_percent_of_strongest": "<1", "kinetic_energy_and_motion": "Y 52%, Lu 41%"}, {"frequency_cm-1": 170, "symmetry": "B", "area_percent_of_strongest": "<1", "kinetic_energy_and_motion": "Y 62%, Lu 31%"}, {"frequency_cm-1": 175, "symmetry": "B", "area_percent_of_strongest": "<1", "kinetic_energy_and_motion": "Y 74%, Lu 19%"}, {"frequency_cm-1": 181, "symmetry": "A", "area_percent_of_strongest": "<1", "kinetic_energy_and_motion": "Y 56%, Lu 39%"}, {"frequency_cm-1": 186, "symmetry": "A", "area_percent_of_strongest": "<1", "kinetic_energy_and_motion": "Y 65%, Lu 27%"}, {"frequency_cm-1": 191, "symmetry": "B", "area_percent_of_strongest": "<1", "kinetic_energy_and_motion": "Lu 46%, Y 46%"}, {"frequency_cm-1": 203, "symmetry": "B", "area_percent_of_strongest": "<1", "kinetic_energy_and_motion": "Y 59%, Lu 33%"}, {"frequency_cm-1": 204, "symmetry": "A", "area_percent_of_strongest": "<1", "kinetic_energy_and_motion": "Y 63%, Lu 28%"}, {"frequency_cm-1": 205, "symmetry": "B", "area_percent_of_strongest": "<1", "kinetic_energy_and_motion": "Y 59%, Lu 32%"}, {"frequency_cm-1": 209, "symmetry": "A", "area_percent_of_strongest": "<1", "kinetic_energy_and_motion": "Y 67%, Lu 24%"}, {"frequency_cm-1": 215, "symmetry": "B", "area_percent_of_strongest": "<1", "kinetic_energy_and_motion": "Y 74%, Lu 19%"}, {"frequency_cm-1": 217, "symmetry": "A", "area_percent_of_strongest": "<1", "kinetic_energy_and_motion": "Y 66%, Lu 20%"}, {"frequency_cm-1": 229, "symmetry": "A", "area_percent_of_strongest": "<1", "kinetic_energy_and_motion": "Y 83%"}, {"frequency_cm-1": 232, "symmetry": "B", "area_percent_of_strongest": "<1", "kinetic_energy_and_motion": "Y 77%, O 18%"}, {"frequency_cm-1": 236, "symmetry": "B", "area_percent_of_strongest": "<1", "kinetic_energy_and_motion": "Y 78%, O 17%"}, {"frequency_cm-1": 237, "symmetry": "A", "area_percent_of_strongest": "<1", "kinetic_energy_and_motion": "Y 85%"}, {"frequency_cm-1": 261, "symmetry": "B", "area_percent_of_strongest": "<1", "kinetic_energy_and_motion": "Y 59%, Lu 28%"}, {"frequency_cm-1": 267, "symmetry": "A", "area_percent_of_strongest": "<1", "kinetic_energy_and_motion": "Y 73%, Lu 19%"}, {"frequency_cm-1": 272, "symmetry": "B", "area_percent_of_strongest": "<1", "kinetic_energy_and_motion": "Y 71%"}, {"frequency_cm-1": 282, "symmetry": "A", "area_percent_of_strongest": "<1", "kinetic_energy_and_motion": "O 85%; stretches Lu–O and Y–O"}, {"frequency_cm-1": 286, "symmetry": "B", "area_percent_of_strongest": "<1", "kinetic_energy_and_motion": "O 75%, Y 21%; stretches Lu–O and Y–O"}, {"frequency_cm-1": 290, "symmetry": "B", "area_percent_of_strongest": "<1", "kinetic_energy_and_motion": "O 77%, Y 19%; stretches Lu–O and Y–O"}, {"frequency_cm-1": 309, "symmetry": "B", "area_percent_of_strongest": "<1", "kinetic_energy_and_motion": "O 92%; stretches Lu–O"}, {"frequency_cm-1": 311, "symmetry": "B", "area_percent_of_strongest": 1, "kinetic_energy_and_motion": "O 95%; stretches Lu–O"}, {"frequency_cm-1": 312, "symmetry": "A", "area_percent_of_strongest": "<1", "kinetic_energy_and_motion": "O 96%; stretches Lu–O and Y–O"}, {"frequency_cm-1": 315, "symmetry": "A", "area_percent_of_strongest": "<1", "kinetic_energy_and_motion": "O 96%; stretches Y–O and Lu–O"}, {"frequency_cm-1": 317, "symmetry": "A", "area_percent_of_strongest": 2, "kinetic_energy_and_motion": "O 92%; stretches Lu–O and Y–O"}, {"frequency_cm-1": 318, "symmetry": "B", "area_percent_of_strongest": "<1", "kinetic_energy_and_motion": "O 91%; stretches Y–O and Lu–O"}, {"frequency_cm-1": 320, "symmetry": "B", "area_percent_of_strongest": "<1", "kinetic_energy_and_motion": "O 90%; stretches Y–O and Lu–O"}, {"frequency_cm-1": 323, "symmetry": "B", "area_percent_of_strongest": 1, "kinetic_energy_and_motion": "O 90%; stretches Lu–O and Y–O"}, {"frequency_cm-1": 323, "symmetry": "A", "area_percent_of_strongest": "<1", "kinetic_energy_and_motion": "O 86%; stretches Lu–O and Y–O"}, {"frequency_cm-1": 327, "symmetry": "A", "area_percent_of_strongest": 7, "kinetic_energy_and_motion": "O 98%; stretches Lu–O"}, {"frequency_cm-1": 327, "symmetry": "B", "area_percent_of_strongest": 3, "kinetic_energy_and_motion": "O 90%; stretches Y–O"}, {"frequency_cm-1": 329, "symmetry": "A", "area_percent_of_strongest": 1, "kinetic_energy_and_motion": "O 93%; stretches Lu–O and Y–O"}, {"frequency_cm-1": 333, "symmetry": "B", "area_percent_of_strongest": "<1", "kinetic_energy_and_motion": "O 91%; stretches Y–O and Lu–O"}, {"frequency_cm-1": 334, "symmetry": "A", "area_percent_of_strongest": 7, "kinetic_energy_and_motion": "O 98%; stretches Y–O"}, {"frequency_cm-1": 334, "symmetry": "B", "area_percent_of_strongest": "<1", "kinetic_energy_and_motion": "O 92%; stretches Y–O and Lu–O"}, {"frequency_cm-1": 352, "symmetry": "B", "area_percent_of_strongest": "<1", "kinetic_energy_and_motion": "O 97%; stretches Lu–O and Y–O"}, {"frequency_cm-1": 353, "symmetry": "A", "area_percent_of_strongest": "<1", "kinetic_energy_and_motion": "O 97%; stretches Lu–O and Y–O"}, {"frequency_cm-1": 354, "symmetry": "A", "area_percent_of_strongest": 1, "kinetic_energy_and_motion": "O 96%; stretches Lu–O and Y–O"}, {"frequency_cm-1": 354, "symmetry": "B", "area_percent_of_strongest": "<1", "kinetic_energy_and_motion": "O 97%; stretches Y–O and Lu–O"}, {"frequency_cm-1": 355, "symmetry": "B", "area_percent_of_strongest": "<1", "kinetic_energy_and_motion": "O 97%; stretches Y–O and Lu–O"}, {"frequency_cm-1": 358, "symmetry": "B", "area_percent_of_strongest": "<1", "kinetic_energy_and_motion": "O 97%; stretches Y–O"}, {"frequency_cm-1": 358, "symmetry": "A", "area_percent_of_strongest": "<1", "kinetic_energy_and_motion": "O 96%; stretches Lu–O"}, {"frequency_cm-1": 364, "symmetry": "A", "area_percent_of_strongest": 2, "kinetic_energy_and_motion": "O 96%; stretches Y–O and Lu–O"}, {"frequency_cm-1": 365, "symmetry": "A", "area_percent_of_strongest": "<1", "kinetic_energy_and_motion": "O 96%; stretches Lu–O and Y–O"}, {"frequency_cm-1": 370, "symmetry": "B", "area_percent_of_strongest": 2, "kinetic_energy_and_motion": "O 91%; stretches Y–O"}, {"frequency_cm-1": 371, "symmetry": "B", "area_percent_of_strongest": 1, "kinetic_energy_and_motion": "O 91%; stretches Y–O"}, {"frequency_cm-1": 374, "symmetry": "A", "area_percent_of_strongest": 1, "kinetic_energy_and_motion": "O 91%; stretches Y–O"}, {"frequency_cm-1": 383, "symmetry": "A", "area_percent_of_strongest": 100, "kinetic_energy_and_motion": "O 94%; stretches Y–O and Lu–O"}, {"frequency_cm-1": 384, "symmetry": "B", "area_percent_of_strongest": 94, "kinetic_energy_and_motion": "O 96%; stretches Lu–O and Y–O"}, {"frequency_cm-1": 386, "symmetry": "A", "area_percent_of_strongest": 11, "kinetic_energy_and_motion": "O 97%; stretches Y–O and Lu–O"}, {"frequency_cm-1": 388, "symmetry": "B", "area_percent_of_strongest": 99, "kinetic_energy_and_motion": "O 94%; stretches Y–O"}, {"frequency_cm-1": 390, "symmetry": "A", "area_percent_of_strongest": 12, "kinetic_energy_and_motion": "O 95%; stretches Y–O"}, {"frequency_cm-1": 398, "symmetry": "A", "area_percent_of_strongest": "<1", "kinetic_energy_and_motion": "O 93%; stretches Y–O"}, {"frequency_cm-1": 404, "symmetry": "A", "area_percent_of_strongest": "<1", "kinetic_energy_and_motion": "O 93%; stretches Y–O"}, {"frequency_cm-1": 405, "symmetry": "B", "area_percent_of_strongest": "<1", "kinetic_energy_and_motion": "O 95%; stretches Y–O and Lu–O"}, {"frequency_cm-1": 407, "symmetry": "B", "area_percent_of_strongest": "<1", "kinetic_energy_and_motion": "O 97%; stretches Lu–O"}, {"frequency_cm-1": 407, "symmetry": "A", "area_percent_of_strongest": 2, "kinetic_energy_and_motion": "O 96%; stretches Lu–O and Y–O"}, {"frequency_cm-1": 416, "symmetry": "B", "area_percent_of_strongest": "<1", "kinetic_energy_and_motion": "O 99%; stretches Lu–O"}, {"frequency_cm-1": 418, "symmetry": "A", "area_percent_of_strongest": "<1", "kinetic_energy_and_motion": "O 99%; stretches Y–O and Lu–O"}, {"frequency_cm-1": 419, "symmetry": "B", "area_percent_of_strongest": "<1", "kinetic_energy_and_motion": "O 99%; stretches Y–O and Lu–O"}, {"frequency_cm-1": 434, "symmetry": "A", "area_percent_of_strongest": 2, "kinetic_energy_and_motion": "O 97%; stretches Lu–O"}, {"frequency_cm-1": 441, "symmetry": "B", "area_percent_of_strongest": "<1", "kinetic_energy_and_motion": "O 97%; stretches Y–O and Lu–O"}, {"frequency_cm-1": 442, "symmetry": "B", "area_percent_of_strongest": "<1", "kinetic_energy_and_motion": "O 97%; stretches Lu–O and Y–O"}, {"frequency_cm-1": 443, "symmetry": "A", "area_percent_of_strongest": "<1", "kinetic_energy_and_motion": "O 97%; stretches Lu–O and Y–O"}, {"frequency_cm-1": 451, "symmetry": "A", "area_percent_of_strongest": 1, "kinetic_energy_and_motion": "O 95%; stretches Lu–O and Y–O"}, {"frequency_cm-1": 466, "symmetry": "A", "area_percent_of_strongest": "<1", "kinetic_energy_and_motion": "O 98%; stretches Y–O and Lu–O"}, {"frequency_cm-1": 466, "symmetry": "B", "area_percent_of_strongest": "<1", "kinetic_energy_and_motion": "O 98%; stretches Y–O and Lu–O"}, {"frequency_cm-1": 471, "symmetry": "B", "area_percent_of_strongest": 1, "kinetic_energy_and_motion": "O 98%; stretches Y–O and Lu–O"}, {"frequency_cm-1": 477, "symmetry": "B", "area_percent_of_strongest": 10, "kinetic_energy_and_motion": "O 99%; stretches Lu–O and Y–O"}, {"frequency_cm-1": 479, "symmetry": "B", "area_percent_of_strongest": 12, "kinetic_energy_and_motion": "O 99%; stretches Lu–O and Y–O"}, {"frequency_cm-1": 479, "symmetry": "A", "area_percent_of_strongest": 10, "kinetic_energy_and_motion": "O 99%; stretches Lu–O and Y–O"}, {"frequency_cm-1": 497, "symmetry": "B", "area_percent_of_strongest": "<1", "kinetic_energy_and_motion": "O 99%; stretches Lu–O"}, {"frequency_cm-1": 498, "symmetry": "B", "area_percent_of_strongest": "<1", "kinetic_energy_and_motion": "O 99%; stretches Lu–O"}, {"frequency_cm-1": 499, "symmetry": "A", "area_percent_of_strongest": "<1", "kinetic_energy_and_motion": "O 99%; stretches Lu–O and Y–O"}, {"frequency_cm-1": 519, "symmetry": "A", "area_percent_of_strongest": "<1", "kinetic_energy_and_motion": "O 97%; stretches Lu–O and Y–O"}, {"frequency_cm-1": 533, "symmetry": "B", "area_percent_of_strongest": "<1", "kinetic_energy_and_motion": "O 97%; stretches Y–O"}, {"frequency_cm-1": 536, "symmetry": "A", "area_percent_of_strongest": "<1", "kinetic_energy_and_motion": "O 97%; stretches Y–O"}, {"frequency_cm-1": 539, "symmetry": "B", "area_percent_of_strongest": "<1", "kinetic_energy_and_motion": "O 97%; stretches Y–O and Lu–O"}, {"frequency_cm-1": 564, "symmetry": "A", "area_percent_of_strongest": 1, "kinetic_energy_and_motion": "O 96%; stretches Y–O and Lu–O"}, {"frequency_cm-1": 567, "symmetry": "B", "area_percent_of_strongest": "<1", "kinetic_energy_and_motion": "O 95%; stretches Lu–O"}, {"frequency_cm-1": 568, "symmetry": "B", "area_percent_of_strongest": "<1", "kinetic_energy_and_motion": "O 95%; stretches Y–O and Lu–O"}, {"frequency_cm-1": 574, "symmetry": "A", "area_percent_of_strongest": 7, "kinetic_energy_and_motion": "O 100%; stretches Y–O"}, {"frequency_cm-1": 582, "symmetry": "A", "area_percent_of_strongest": 4, "kinetic_energy_and_motion": "O 100%; stretches Lu–O"}, {"frequency_cm-1": 584, "symmetry": "A", "area_percent_of_strongest": 4, "kinetic_energy_and_motion": "O 100%; stretches Y–O and Lu–O"}, {"frequency_cm-1": 595, "symmetry": "A", "area_percent_of_strongest": "<1", "kinetic_energy_and_motion": "O 96%; stretches Lu–O"}, {"frequency_cm-1": 597, "symmetry": "A", "area_percent_of_strongest": 1, "kinetic_energy_and_motion": "O 96%; stretches Lu–O and Y–O"}, {"frequency_cm-1": 601, "symmetry": "A", "area_percent_of_strongest": 8, "kinetic_energy_and_motion": "O 97%; stretches Y–O"}, {"frequency_cm-1": 601, "symmetry": "B", "area_percent_of_strongest": 8, "kinetic_energy_and_motion": "O 97%; stretches Lu–O and Y–O"}, {"frequency_cm-1": 604, "symmetry": "B", "area_percent_of_strongest": 9, "kinetic_energy_and_motion": "O 97%; stretches Y–O and Lu–O"}], "optical_modes_by_where_symmetry_allows_them": {"Raman and infrared": "57A + 60B"}, "mean_electronic_permittivity": 3.81}, "ground_state": {"method": "r²SCAN", "program": "dft", "energy_above_hull_meV_per_atom": 3, "magnetic_order": "none"}, "notes_on_the_results": {"notes": ["The line at 388 cm⁻¹ is 99% as strong as the strongest, so a small error could make them change places.", "A spectrum might not resolve the strongest and the line at 384.0 cm⁻¹. As one line, they would have an efficiency of 71.6 × 10⁻⁹ per cm and steradian, but only vibrations that symmetry makes equal count as one line here.", "In the vibration at 383 cm⁻¹, with the largest move of an atom taken as 0.1 Å, the first-order changes of length include −0.08 to +0.09 Å for Lu–O (2.19 to 2.32 Å long, and changing most at 2.22) and −0.11 to +0.08 Å for Y–O (2.22 to 2.35 Å long, and changing most at 2.27).", "For the three strongest lines, the sites with at least 15% of the kinetic energy are: O12 (15%) in the A line at 383 cm⁻¹; none in the B line at 388 cm⁻¹; none in the B line at 384 cm⁻¹. An element's sites are numbered in the structure's order.", "Polar modes are given at their transverse frequencies, with only the Raman area that is scattered within about 15 cm⁻¹ of those. Their longitudinal and oblique waves scatter at other frequencies, up to 623 cm⁻¹, and are left out of the lines, the total and the shares."]}, "run_times": {"this_property": ["r²SCAN DFPT Γ-point phonons, permittivity and Born charges with their ground state (40 atoms, 24 k-points, further k-points of its own for the field's response): 6.3 min on 16 vCPUs (AMD EPYC).", "r²SCAN DFPT Raman tensors and χ⁽²⁾ with their ground state (40 atoms, 2×2×2 k-mesh, 18-point k-mesh for the density and further k-points of its own for the field's response): 15 min on 16 vCPUs (Intel Xeon).", "Together these used 5.6 vCPU-hours."]}}